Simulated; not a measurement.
{"series": "Thermal ALD from MoO2(acac)2 and B2H6", "what_changes": "the film or its face", "about": "These values are gathered from the members' own records, and the series may have further members that aren't given here. A pair of members is compared in the methods that have both. The methods disagree on it if two put it in opposite orders, each by more than any stated margin, and it's otherwise too close to tell if one is within that margin. Signs are counted likewise. A percentage is null where the mean size is within the margin. Agreement between methods doesn't show that they're right.", "quantities": [{"quantity": "the lowest temperature at which one dose of the precursor by itself leaves a C atom a nm² in broken ligands, in K", "methods_and_checks": ["Our own mean-field simulations of thermal ALD on one face of the film, every 25 °C from 50 to 650 °C, with rate constants from plane-wave DFT: rev-vdW-DF2's structures and vibrations, and each functional's single points. Doses are 10 Pa of the precursor for 2 s and 100 Pa of each co-reactant for 10 s. optB88-vdW is close kin to rev-vdW-DF2, and RPBE has no dispersion, which can give a molecule a false barrier to landing. The model has only the film's own surface and buries free carbon only where a quantity says so, so it can miss the decomposition that ends a real window. It assumes that by-products never return, so that an uphill cycle can run, that a dose of Si or B limits itself, and that just one layer of a compound film can react in a cycle, and mixes freely. It also assumes that H and a co-reactant's own species don't crowd the precursor's, though in DFT's layers they do. Many windows rest on that, so a note gives rev-vdW-DF2's value with shared crowding where it differs. Each cycle has its own list of steps, whose choice can change a carbon-bearing precursor's growth hundreds of times, and decide whether there is any. A full layer can jam, since a step's products need their whole size in it, which can give a false lack of growth. Growth can be very sensitive to those sizes: making one residue 7% smaller cut one cycle's a hundredfold, and giving fragments that differ only in H their own sizes, in place of one, moved some onsets by over 200 K, in several functionals alike. Growth counts as the film's where it's near its composition, the precursor doesn't go on depositing with its residues, and no one foreign solid stays favoured, with over one atom a nm² of its foreign elements on the face, through all the doses (in unlimited growth, the precursor's) of the last cycle, or of most of the last ones where they swing. One usually is after some dose, so a real film may be impure. Growth doesn't count as self-limited where a longer dose of the precursor, or of a co-reactant with Al or Zn, was found to raise the deposit steeply, to several layers. All four functionals put every checked deposition from a halide, a carbonyl or RuO4 too far uphill, by about half of its enthalpy's mean size, so a lack of growth, or etching, may be false even where they agree. This model missed our pass mark against published processes (70% of each outcome right, and temperatures within 50 K, better than guessing their median and 75% in order). So did an earlier version, whose cases guided its changes. It ran at its own doses, on flat faces, and is fitted to no case, but wasn't built blind to any. Growth counted, self-limited or not, at any temperature that the paper tried, unless one foreign solid stayed favoured. The figures are rev-vdW-DF2's. Its new cases are too few for a pass. Of 6 processes that grew the metal, it grew it in 3, but all of those are just old cases with one more dose. In 6 that grew an oxide or a nitride, it grew no metal, but nothing else either. For 7 precursors, its temperatures of decomposition were a mean 219 K from the published ones (42% of the absolute temperature; +162 K with its sign), or 120 K (23%; +40 K) if their carbon can become graphite, against 85 K for guessing their median. Many of the published ones are only upper bounds, and one is disputed. On the old cases, which are no test of the changes, it grew the metal in 19 of the 24 that did (RPBE in 4, and rev-vdW-DF2 in 2 if every adsorbate crowds every other), and wrongly in 3 of the 11 that didn't. It was off by 78 K (16%; +58 K) in 18 lowest reported temperatures of growth, against 47 K for guessing, and by 267 K (50%; +255 K) in 8 of decomposition, or 126 K (24%; +37 K) with graphite, against 86 K. Temperatures outside 50 to 650 °C count as those ends, and without graphite 9 of the 15 precursors didn't decompose below 650 °C. Most of the processes that grew the metal burn the ligands of Ru, Rh or Ir, and none confirms the model's growth from a chloride, or of a silicide or an aluminide. The model also missed our pass mark on published processes for Co, Cu, Ni, Pt, W and four nitrides, with no silicide or aluminide among them. They were listed beforehand, but the model was then changed after runs on closely related cycles, and a few weren't calculated. In rev-vdW-DF2 it grew the metal in 13 of 15 that did (7 if every adsorbate crowds every other, and 4 in RPBE), though two of those were only a Cu precursor's own decomposition. The count stayed at 13 until more of nitrogen's steps were added, which made it 14, but that came after these results had been seen, so the gain is no test. It grew the metal in just 2 of 12 more that had been set aside as poorer tests. It grew a conducting nitride in 2 of 10 that did, and only from 450 °C. Of 28 that gave an oxide, another nitride or nothing, it wrongly grew the conductor in 11 (4 with that crowding), and nothing in 14. With O₂ or O₃ as the only co-reactant, all 12 processes of Co, Cu, Ni and W really gave oxides, but it gave the metal in 7. It was off by a mean 122 K (23% of the absolute temperature; +89 K with its sign) in 11 lowest reported temperatures of growth, most of all on the nitrides, against 79 K for guessing their median. In 11 temperatures of decomposition, many only bounds and none on Cu or Ni, it was off by 264 K (51%; +264 K), or 135 K (26%; +84 K) with graphite, against 66 K. Those figures count as 650 °C the 2 that didn't grow below that, and the 7 that didn't decompose (1 with graphite)."], "members": [{"member": "Mo(110)", "note": "Perhaps lower in rev-vdW-DF2, r²SCAN+rVV10, optB88-vdW and RPBE. The precursor's carbon has no sink in the model's main runs, so any that stays shuts the face, and limits the growth by assumption. A lack of deposition by the precursor alone, or a window's upper end, is therefore no sign that it's stable. In the other limit, if its carbon can also become graphite with no barrier, which may be too easy, the precursor alone first goes on depositing at 625 °C in rev-vdW-DF2. Only bare C atoms and chains become graphite, so any other fragments can jam the face, and delay that by over 100 K.", "rev-vdW-DF2": 323.0, "r²SCAN+rVV10": 323.0, "optB88-vdW": 323.0, "RPBE": 323.0}, {"member": "Mo(111)", "note": "Perhaps lower in rev-vdW-DF2, r²SCAN+rVV10, optB88-vdW and RPBE. As the precursor lands, a ligand already lets go of much of its hold on the metal, so its binding includes that, and its first barriers aren't those of the whole molecule. Whether a search finds such a form is partly chance, and can make similar precursors' binding differ by over 2 eV. The precursor's carbon has no sink in the model's main runs, so any that stays shuts the face, and limits the growth by assumption. A lack of deposition by the precursor alone, or a window's upper end, is therefore no sign that it's stable. In the other limit, if its carbon can also become graphite with no barrier, which may be too easy, the precursor alone first goes on depositing at 475 °C in rev-vdW-DF2. Only bare C atoms and chains become graphite, so any other fragments can jam the face, and delay that by over 100 K.", "rev-vdW-DF2": 323.0, "r²SCAN+rVV10": 323.0, "optB88-vdW": 323.0, "RPBE": 323.0}, {"member": "Mo(321)", "note": "Perhaps lower in rev-vdW-DF2, r²SCAN+rVV10, optB88-vdW and RPBE. In the model all sites are alike, and each fragment and top has the best place that was found, so on this face every site can act as the step's edge, and the terraces have no paths of their own. As the precursor lands, a ligand already lets go of much of its hold on the metal, so its binding includes that, and its first barriers aren't those of the whole molecule. Whether a search finds such a form is partly chance, and can make similar precursors' binding differ by over 2 eV. The precursor's carbon has no sink in the model's main runs, so any that stays shuts the face, and limits the growth by assumption. A lack of deposition by the precursor alone, or a window's upper end, is therefore no sign that it's stable. In the other limit, if its carbon can also become graphite with no barrier, which may be too easy, the precursor alone first goes on depositing at 500 °C in rev-vdW-DF2. Only bare C atoms and chains become graphite, so any other fragments can jam the face, and delay that by over 100 K. Near or below the simulated amounts of C*, DFT's layers rebuild the face or react, so their saturation is unsure, and a real face may go on reacting.", "rev-vdW-DF2": 323.0, "r²SCAN+rVV10": 323.0, "optB88-vdW": 323.0, "RPBE": 323.0}], "agreement": {"margin": 25.0, "all methods but RPBE": {"on_each_member's_sign": {"agree": 3, "disagree": 0}, "on_each_pair's_order": {"agree": 0, "disagree": 0, "too_close_to_tell": 3}}, "all methods": {"on_each_member's_sign": {"agree": 3, "disagree": 0}, "on_each_pair's_order": {"agree": 0, "disagree": 0, "too_close_to_tell": 3}}, "r²SCAN+rVV10 against rev-vdW-DF2": {"on_each_member's_sign": {"agree": 3, "disagree": 0}, "on_each_pair's_order": {"agree": 0, "disagree": 0, "too_close_to_tell": 3}, "mean_difference": 0.0, "mean_absolute_difference_as_percent_of_the_mean_size": 0.0, "mean_absolute_difference_in_changes_between_members_as_percent_of_their_mean_size": null}, "optB88-vdW against rev-vdW-DF2": {"on_each_member's_sign": {"agree": 3, "disagree": 0}, "on_each_pair's_order": {"agree": 0, "disagree": 0, "too_close_to_tell": 3}, "mean_difference": 0.0, "mean_absolute_difference_as_percent_of_the_mean_size": 0.0, "mean_absolute_difference_in_changes_between_members_as_percent_of_their_mean_size": null}, "RPBE against rev-vdW-DF2": {"on_each_member's_sign": {"agree": 3, "disagree": 0}, "on_each_pair's_order": {"agree": 0, "disagree": 0, "too_close_to_tell": 3}, "mean_difference": 0.0, "mean_absolute_difference_as_percent_of_the_mean_size": 0.0, "mean_absolute_difference_in_changes_between_members_as_percent_of_their_mean_size": null}}}, {"quantity": "the lowest temperature at which the precursor by itself goes on depositing if its carbon can also become graphite with no barrier, in K", "methods_and_checks": ["Our own mean-field simulations of thermal ALD on one face of the film, every 25 °C from 50 to 650 °C, with rate constants from plane-wave DFT: rev-vdW-DF2's structures and vibrations, and each functional's single points. Doses are 10 Pa of the precursor for 2 s and 100 Pa of each co-reactant for 10 s. optB88-vdW is close kin to rev-vdW-DF2, and RPBE has no dispersion, which can give a molecule a false barrier to landing. The model has only the film's own surface and buries free carbon only where a quantity says so, so it can miss the decomposition that ends a real window. It assumes that by-products never return, so that an uphill cycle can run, that a dose of Si or B limits itself, and that just one layer of a compound film can react in a cycle, and mixes freely. It also assumes that H and a co-reactant's own species don't crowd the precursor's, though in DFT's layers they do. Many windows rest on that, so a note gives rev-vdW-DF2's value with shared crowding where it differs. Each cycle has its own list of steps, whose choice can change a carbon-bearing precursor's growth hundreds of times, and decide whether there is any. A full layer can jam, since a step's products need their whole size in it, which can give a false lack of growth. Growth can be very sensitive to those sizes: making one residue 7% smaller cut one cycle's a hundredfold, and giving fragments that differ only in H their own sizes, in place of one, moved some onsets by over 200 K, in several functionals alike. Growth counts as the film's where it's near its composition, the precursor doesn't go on depositing with its residues, and no one foreign solid stays favoured, with over one atom a nm² of its foreign elements on the face, through all the doses (in unlimited growth, the precursor's) of the last cycle, or of most of the last ones where they swing. One usually is after some dose, so a real film may be impure. Growth doesn't count as self-limited where a longer dose of the precursor, or of a co-reactant with Al or Zn, was found to raise the deposit steeply, to several layers. All four functionals put every checked deposition from a halide, a carbonyl or RuO4 too far uphill, by about half of its enthalpy's mean size, so a lack of growth, or etching, may be false even where they agree. This model missed our pass mark against published processes (70% of each outcome right, and temperatures within 50 K, better than guessing their median and 75% in order). So did an earlier version, whose cases guided its changes. It ran at its own doses, on flat faces, and is fitted to no case, but wasn't built blind to any. Growth counted, self-limited or not, at any temperature that the paper tried, unless one foreign solid stayed favoured. The figures are rev-vdW-DF2's. Its new cases are too few for a pass. Of 6 processes that grew the metal, it grew it in 3, but all of those are just old cases with one more dose. In 6 that grew an oxide or a nitride, it grew no metal, but nothing else either. For 7 precursors, its temperatures of decomposition were a mean 219 K from the published ones (42% of the absolute temperature; +162 K with its sign), or 120 K (23%; +40 K) if their carbon can become graphite, against 85 K for guessing their median. Many of the published ones are only upper bounds, and one is disputed. On the old cases, which are no test of the changes, it grew the metal in 19 of the 24 that did (RPBE in 4, and rev-vdW-DF2 in 2 if every adsorbate crowds every other), and wrongly in 3 of the 11 that didn't. It was off by 78 K (16%; +58 K) in 18 lowest reported temperatures of growth, against 47 K for guessing, and by 267 K (50%; +255 K) in 8 of decomposition, or 126 K (24%; +37 K) with graphite, against 86 K. Temperatures outside 50 to 650 °C count as those ends, and without graphite 9 of the 15 precursors didn't decompose below 650 °C. Most of the processes that grew the metal burn the ligands of Ru, Rh or Ir, and none confirms the model's growth from a chloride, or of a silicide or an aluminide. The model also missed our pass mark on published processes for Co, Cu, Ni, Pt, W and four nitrides, with no silicide or aluminide among them. They were listed beforehand, but the model was then changed after runs on closely related cycles, and a few weren't calculated. In rev-vdW-DF2 it grew the metal in 13 of 15 that did (7 if every adsorbate crowds every other, and 4 in RPBE), though two of those were only a Cu precursor's own decomposition. The count stayed at 13 until more of nitrogen's steps were added, which made it 14, but that came after these results had been seen, so the gain is no test. It grew the metal in just 2 of 12 more that had been set aside as poorer tests. It grew a conducting nitride in 2 of 10 that did, and only from 450 °C. Of 28 that gave an oxide, another nitride or nothing, it wrongly grew the conductor in 11 (4 with that crowding), and nothing in 14. With O₂ or O₃ as the only co-reactant, all 12 processes of Co, Cu, Ni and W really gave oxides, but it gave the metal in 7. It was off by a mean 122 K (23% of the absolute temperature; +89 K with its sign) in 11 lowest reported temperatures of growth, most of all on the nitrides, against 79 K for guessing their median. In 11 temperatures of decomposition, many only bounds and none on Cu or Ni, it was off by 264 K (51%; +264 K), or 135 K (26%; +84 K) with graphite, against 66 K. Those figures count as 650 °C the 2 that didn't grow below that, and the 7 that didn't decompose (1 with graphite)."], "members": [{"member": "Mo(110)", "note": "No temperature can be given in r²SCAN+rVV10 and RPBE. The precursor's carbon has no sink in the model's main runs, so any that stays shuts the face, and limits the growth by assumption. A lack of deposition by the precursor alone, or a window's upper end, is therefore no sign that it's stable. In the other limit, if its carbon can also become graphite with no barrier, which may be too easy, the precursor alone first goes on depositing at 625 °C in rev-vdW-DF2. Only bare C atoms and chains become graphite, so any other fragments can jam the face, and delay that by over 100 K.", "rev-vdW-DF2": 898.0, "optB88-vdW": 898.0}, {"member": "Mo(111)", "note": "As the precursor lands, a ligand already lets go of much of its hold on the metal, so its binding includes that, and its first barriers aren't those of the whole molecule. Whether a search finds such a form is partly chance, and can make similar precursors' binding differ by over 2 eV. The precursor's carbon has no sink in the model's main runs, so any that stays shuts the face, and limits the growth by assumption. A lack of deposition by the precursor alone, or a window's upper end, is therefore no sign that it's stable. In the other limit, if its carbon can also become graphite with no barrier, which may be too easy, the precursor alone first goes on depositing at 475 °C in rev-vdW-DF2. Only bare C atoms and chains become graphite, so any other fragments can jam the face, and delay that by over 100 K.", "rev-vdW-DF2": 748.0, "r²SCAN+rVV10": 773.0, "optB88-vdW": 548.0, "RPBE": 623.0}, {"member": "Mo(321)", "note": "In the model all sites are alike, and each fragment and top has the best place that was found, so on this face every site can act as the step's edge, and the terraces have no paths of their own. As the precursor lands, a ligand already lets go of much of its hold on the metal, so its binding includes that, and its first barriers aren't those of the whole molecule. Whether a search finds such a form is partly chance, and can make similar precursors' binding differ by over 2 eV. The precursor's carbon has no sink in the model's main runs, so any that stays shuts the face, and limits the growth by assumption. A lack of deposition by the precursor alone, or a window's upper end, is therefore no sign that it's stable. In the other limit, if its carbon can also become graphite with no barrier, which may be too easy, the precursor alone first goes on depositing at 500 °C in rev-vdW-DF2. Only bare C atoms and chains become graphite, so any other fragments can jam the face, and delay that by over 100 K. Near or below the simulated amounts of C*, DFT's layers rebuild the face or react, so their saturation is unsure, and a real face may go on reacting.", "rev-vdW-DF2": 773.0, "r²SCAN+rVV10": 823.0, "optB88-vdW": 773.0, "RPBE": 698.0}], "agreement": {"margin": 25.0, "all methods but RPBE": {"on_each_member's_sign": {"agree": 3, "disagree": 0}, "on_each_pair's_order": {"agree": 2, "disagree": 0, "too_close_to_tell": 1}}, "all methods": {"on_each_member's_sign": {"agree": 3, "disagree": 0}, "on_each_pair's_order": {"agree": 2, "disagree": 0, "too_close_to_tell": 1}}, "optB88-vdW against rev-vdW-DF2": {"on_each_member's_sign": {"agree": 3, "disagree": 0}, "on_each_pair's_order": {"agree": 2, "disagree": 0, "too_close_to_tell": 1}, "mean_difference": -66.7, "mean_absolute_difference_as_percent_of_the_mean_size": 8.3, "mean_absolute_difference_in_changes_between_members_as_percent_of_their_mean_size": 133.3}, "r²SCAN+rVV10 against rev-vdW-DF2": {"on_each_member's_sign": {"agree": 2, "disagree": 0}, "on_each_pair's_order": {"agree": 0, "disagree": 0, "too_close_to_tell": 1}, "mean_difference": 37.5, "mean_absolute_difference_as_percent_of_the_mean_size": 4.9, "mean_absolute_difference_in_changes_between_members_as_percent_of_their_mean_size": null}, "RPBE against rev-vdW-DF2": {"on_each_member's_sign": {"agree": 2, "disagree": 0}, "on_each_pair's_order": {"agree": 0, "disagree": 0, "too_close_to_tell": 1}, "mean_difference": -100.0, "mean_absolute_difference_as_percent_of_the_mean_size": 13.1, "mean_absolute_difference_in_changes_between_members_as_percent_of_their_mean_size": null}}}, {"quantity": "the width of the film's window of self-limited growth up to 400 °C, in K (25 for each temperature in it)", "methods_and_checks": ["Our own mean-field simulations of thermal ALD on one face of the film, every 25 °C from 50 to 650 °C, with rate constants from plane-wave DFT: rev-vdW-DF2's structures and vibrations, and each functional's single points. Doses are 10 Pa of the precursor for 2 s and 100 Pa of each co-reactant for 10 s. optB88-vdW is close kin to rev-vdW-DF2, and RPBE has no dispersion, which can give a molecule a false barrier to landing. The model has only the film's own surface and buries free carbon only where a quantity says so, so it can miss the decomposition that ends a real window. It assumes that by-products never return, so that an uphill cycle can run, that a dose of Si or B limits itself, and that just one layer of a compound film can react in a cycle, and mixes freely. It also assumes that H and a co-reactant's own species don't crowd the precursor's, though in DFT's layers they do. Many windows rest on that, so a note gives rev-vdW-DF2's value with shared crowding where it differs. Each cycle has its own list of steps, whose choice can change a carbon-bearing precursor's growth hundreds of times, and decide whether there is any. A full layer can jam, since a step's products need their whole size in it, which can give a false lack of growth. Growth can be very sensitive to those sizes: making one residue 7% smaller cut one cycle's a hundredfold, and giving fragments that differ only in H their own sizes, in place of one, moved some onsets by over 200 K, in several functionals alike. Growth counts as the film's where it's near its composition, the precursor doesn't go on depositing with its residues, and no one foreign solid stays favoured, with over one atom a nm² of its foreign elements on the face, through all the doses (in unlimited growth, the precursor's) of the last cycle, or of most of the last ones where they swing. One usually is after some dose, so a real film may be impure. Growth doesn't count as self-limited where a longer dose of the precursor, or of a co-reactant with Al or Zn, was found to raise the deposit steeply, to several layers. All four functionals put every checked deposition from a halide, a carbonyl or RuO4 too far uphill, by about half of its enthalpy's mean size, so a lack of growth, or etching, may be false even where they agree. This model missed our pass mark against published processes (70% of each outcome right, and temperatures within 50 K, better than guessing their median and 75% in order). So did an earlier version, whose cases guided its changes. It ran at its own doses, on flat faces, and is fitted to no case, but wasn't built blind to any. Growth counted, self-limited or not, at any temperature that the paper tried, unless one foreign solid stayed favoured. The figures are rev-vdW-DF2's. Its new cases are too few for a pass. Of 6 processes that grew the metal, it grew it in 3, but all of those are just old cases with one more dose. In 6 that grew an oxide or a nitride, it grew no metal, but nothing else either. For 7 precursors, its temperatures of decomposition were a mean 219 K from the published ones (42% of the absolute temperature; +162 K with its sign), or 120 K (23%; +40 K) if their carbon can become graphite, against 85 K for guessing their median. Many of the published ones are only upper bounds, and one is disputed. On the old cases, which are no test of the changes, it grew the metal in 19 of the 24 that did (RPBE in 4, and rev-vdW-DF2 in 2 if every adsorbate crowds every other), and wrongly in 3 of the 11 that didn't. It was off by 78 K (16%; +58 K) in 18 lowest reported temperatures of growth, against 47 K for guessing, and by 267 K (50%; +255 K) in 8 of decomposition, or 126 K (24%; +37 K) with graphite, against 86 K. Temperatures outside 50 to 650 °C count as those ends, and without graphite 9 of the 15 precursors didn't decompose below 650 °C. Most of the processes that grew the metal burn the ligands of Ru, Rh or Ir, and none confirms the model's growth from a chloride, or of a silicide or an aluminide. The model also missed our pass mark on published processes for Co, Cu, Ni, Pt, W and four nitrides, with no silicide or aluminide among them. They were listed beforehand, but the model was then changed after runs on closely related cycles, and a few weren't calculated. In rev-vdW-DF2 it grew the metal in 13 of 15 that did (7 if every adsorbate crowds every other, and 4 in RPBE), though two of those were only a Cu precursor's own decomposition. The count stayed at 13 until more of nitrogen's steps were added, which made it 14, but that came after these results had been seen, so the gain is no test. It grew the metal in just 2 of 12 more that had been set aside as poorer tests. It grew a conducting nitride in 2 of 10 that did, and only from 450 °C. Of 28 that gave an oxide, another nitride or nothing, it wrongly grew the conductor in 11 (4 with that crowding), and nothing in 14. With O₂ or O₃ as the only co-reactant, all 12 processes of Co, Cu, Ni and W really gave oxides, but it gave the metal in 7. It was off by a mean 122 K (23% of the absolute temperature; +89 K with its sign) in 11 lowest reported temperatures of growth, most of all on the nitrides, against 79 K for guessing their median. In 11 temperatures of decomposition, many only bounds and none on Cu or Ni, it was off by 264 K (51%; +264 K), or 135 K (26%; +84 K) with graphite, against 66 K. Those figures count as 650 °C the 2 that didn't grow below that, and the 7 that didn't decompose (1 with graphite)."], "members": [{"member": "Mo(110)", "note": "The precursor's carbon has no sink in the model's main runs, so any that stays shuts the face, and limits the growth by assumption. A lack of deposition by the precursor alone, or a window's upper end, is therefore no sign that it's stable. In the other limit, if its carbon can also become graphite with no barrier, which may be too easy, the precursor alone first goes on depositing at 625 °C in rev-vdW-DF2. Only bare C atoms and chains become graphite, so any other fragments can jam the face, and delay that by over 100 K.", "rev-vdW-DF2": 0.0, "r²SCAN+rVV10": 0.0, "optB88-vdW": 0.0, "RPBE": 0.0}, {"member": "Mo(111)", "note": "As the precursor lands, a ligand already lets go of much of its hold on the metal, so its binding includes that, and its first barriers aren't those of the whole molecule. Whether a search finds such a form is partly chance, and can make similar precursors' binding differ by over 2 eV. The precursor's carbon has no sink in the model's main runs, so any that stays shuts the face, and limits the growth by assumption. A lack of deposition by the precursor alone, or a window's upper end, is therefore no sign that it's stable. In the other limit, if its carbon can also become graphite with no barrier, which may be too easy, the precursor alone first goes on depositing at 475 °C in rev-vdW-DF2. Only bare C atoms and chains become graphite, so any other fragments can jam the face, and delay that by over 100 K. Near or below the simulated amounts of B*, DFT's layers rebuild the face or react, so their saturation is unsure, and a real face may go on reacting.", "rev-vdW-DF2": 0.0, "r²SCAN+rVV10": 0.0, "optB88-vdW": 0.0, "RPBE": 0.0}, {"member": "Mo(321)", "note": "In the model all sites are alike, and each fragment and top has the best place that was found, so on this face every site can act as the step's edge, and the terraces have no paths of their own. As the precursor lands, a ligand already lets go of much of its hold on the metal, so its binding includes that, and its first barriers aren't those of the whole molecule. Whether a search finds such a form is partly chance, and can make similar precursors' binding differ by over 2 eV. The precursor's carbon has no sink in the model's main runs, so any that stays shuts the face, and limits the growth by assumption. A lack of deposition by the precursor alone, or a window's upper end, is therefore no sign that it's stable. In the other limit, if its carbon can also become graphite with no barrier, which may be too easy, the precursor alone first goes on depositing at 500 °C in rev-vdW-DF2. Only bare C atoms and chains become graphite, so any other fragments can jam the face, and delay that by over 100 K. Near or below the simulated amounts of B* and C*, DFT's layers rebuild the face or react, so their saturation is unsure, and a real face may go on reacting.", "rev-vdW-DF2": 0.0, "r²SCAN+rVV10": 0.0, "optB88-vdW": 0.0, "RPBE": 0.0}], "agreement": {"margin": 25.0, "all methods but RPBE": {"on_each_member's_sign": {"agree": 0, "disagree": 0, "too_close_to_tell": 3}, "on_each_pair's_order": {"agree": 0, "disagree": 0, "too_close_to_tell": 3}}, "all methods": {"on_each_member's_sign": {"agree": 0, "disagree": 0, "too_close_to_tell": 3}, "on_each_pair's_order": {"agree": 0, "disagree": 0, "too_close_to_tell": 3}}, "r²SCAN+rVV10 against rev-vdW-DF2": {"on_each_member's_sign": {"agree": 0, "disagree": 0, "too_close_to_tell": 3}, "on_each_pair's_order": {"agree": 0, "disagree": 0, "too_close_to_tell": 3}, "mean_difference": 0.0, "mean_absolute_difference_as_percent_of_the_mean_size": null, "mean_absolute_difference_in_changes_between_members_as_percent_of_their_mean_size": null}, "optB88-vdW against rev-vdW-DF2": {"on_each_member's_sign": {"agree": 0, "disagree": 0, "too_close_to_tell": 3}, "on_each_pair's_order": {"agree": 0, "disagree": 0, "too_close_to_tell": 3}, "mean_difference": 0.0, "mean_absolute_difference_as_percent_of_the_mean_size": null, "mean_absolute_difference_in_changes_between_members_as_percent_of_their_mean_size": null}, "RPBE against rev-vdW-DF2": {"on_each_member's_sign": {"agree": 0, "disagree": 0, "too_close_to_tell": 3}, "on_each_pair's_order": {"agree": 0, "disagree": 0, "too_close_to_tell": 3}, "mean_difference": 0.0, "mean_absolute_difference_as_percent_of_the_mean_size": null, "mean_absolute_difference_in_changes_between_members_as_percent_of_their_mean_size": null}}}]}